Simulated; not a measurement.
{"material": "P-3m1 SrMg₂Bi₂(0001) on C2/m As₂Te₃(100)", "family": "junctions of semiconductors and insulators", "design": {"substrate": "As2Te3", "film": "SrMg2Bi2", "fit": 1}, "method": "One abrupt interface between two stoichiometric slabs in vacuum, at 0 K, with the film strained to the substrate. Indices are on the axes of each space group's standard setting. Each crystal was relaxed beforehand in r²SCAN+rVV10 in VASP. The learned potential PET-MAD ranked its faces and endings, and with D3 chose the arrangement, and but for magnetic metals and some other magnets set the film's thinning and inner displacements and each slab's far face, which DFT holds as they are. r²SCAN+rVV10 in our DFT code (PAW, 480 eV, dipole correction) relaxed up to 6 Å on each side of the interface, and the same atoms of each slab alone, for up to three pairs of endings. The values are those of the pair with the highest work of separation less the cost of its two cuts, which is the potential's less what the bare slabs gain in DFT. Band edges are those of the unstrained bulk crystals in HSE06, plus any spin–orbit shift, lined up by the atoms' potentials in each slab's middle, and followed to the interface along any field there. The spin–orbit shifts of As₂Te₃ and SrMg₂Bi₂ are HSE06's own, on that build. They're how far the whole zone's edges move, against the mean potential, when the coupling is turned on.", "check_against_measurements": {"summary": "The valence offsets were compared with published measurements on 103 pairs, whatever face was measured, and the conduction offsets on 40, many of them derived from measured gaps. They were 0.91 and 0.93 eV off (root mean square). Half of the valence offsets were within 0.38 eV, but 19 missed by over 1 eV, and the worst by 3.9 eV. Sorted afterwards, those with a face that is said to be made neutral by a partly filled plane, or with a warning of a field, did no better than predicting no change, and those with a gap of over 6 eV were about 1.2 eV off. The work and the dipole are unchecked. About a fifth of the library was added after this comparison: most of its magnets, ordered alloys and semimetals, every crystal of over 24 atoms, and those with Pr, Nd or a noble gas.", "properties": {"valence offset": {"bar": "missed, with a mean error in a change of 0.92 eV, against a bar of 0.35 and 1.76 for predicting no change", "least_change_taken_as_resolved": "0.95 eV"}, "conduction offset": {"bar": "missed, with a mean error in a change of 0.70 eV, against a bar of 0.35 and 1.42 for predicting no change", "least_change_taken_as_resolved": "0.95 eV"}}}, "known_limit": "Our DFT code often warns that a k-mesh, which is shifted off Γ, lacks the crystal's symmetry. For 107 bulk crystals with that warning, the HSE06 gaps were within 0.1 eV of VASP's. Its effect on the slabs is untested.", "warnings": ["Nothing tests how far the two crystals would react in time, or whether this interface could be grown. Other faces, endings or oxygen contents can give very different values."], "caution": "Some of these results are doubtful; see the notes after them.", "substrate": {"formula": "As2Te3", "space_group": "C2/m", "lattice_lengths_A": [14.653, 4.022, 10.022], "face": "(100)", "cells_in_the_ending": 1, "outer_planes_before_relaxing": "Te, AsTe at 1.3 Å, AsTe at 2.6 Å", "on_the_relaxed_bare_face": "each element's outermost atom lies at a depth of 0.0 Å for Te and 1.2 Å for As", "hse06_gap_eV": 0.58, "r2scan_rvv10_gap_without_spin_orbit_coupling_eV": 0.57, "spin_orbit_coupling_included": true, "bare_ionisation_energy_eV": 4.82, "bare_electron_affinity_eV": 4.24}, "film": {"formula": "SrMg2Bi2", "space_group": "P-3m1", "lattice_lengths_A": [4.796, 4.796, 7.939], "face": "(0001)", "cells_in_the_ending": 1, "outer_planes_before_relaxing": "Mg, Bi at 1.0 Å, Sr at 3.0 Å", "on_the_relaxed_bare_face": "each element's outermost atom lies at a depth of 0.0 Å for Mg, 0.6 Å for Bi and 2.7 Å for Sr", "note": "The lattice lengths are the unstrained crystal's, and the bare levels the strained film's.", "hse06_gap_eV": 0.48, "r2scan_rvv10_gap_without_spin_orbit_coupling_eV": 1.14, "spin_orbit_coupling_included": true, "bare_ionisation_energy_eV": 3.45, "bare_electron_affinity_eV": 2.97}, "fit": "4 cells of SrMg₂Bi₂(0001) on 2 of As₂Te₃(100), with [1-100] along [010], in 80.6 Å² and 140 atoms; the film is strained by +4.5% and −3.2% in the plane and −0.2% along its normal", "values": {"valence_offset_eV": null, "conduction_offset_eV": null, "work_of_separation_J_per_m2": 0.35, "shortest_distance_across_A": 2.86, "interface_dipole_eV": null, "alignment": null}, "standard_errors": {"valence_offset_eV": null, "conduction_offset_eV": null, "interface_dipole_eV": null}, "definitions": {"valence_offset_eV": "The film's valence edge less the substrate's.", "conduction_offset_eV": "The film's conduction edge less the substrate's.", "work_of_separation_J_per_m2": "The energy to part the interface into two relaxed slabs, with the film still strained.", "shortest_distance_across_A": "The shortest distance between an atom of the substrate and one of the film.", "interface_dipole_eV": "How far joining raises the film's levels against the substrate's, from where a common vacuum level puts them.", "standard_errors": "Rough allowances for tied endings, a field in a slab, charge in r²SCAN's bands or a semimetal's gap on the k-mesh. They aren't statistical, and leave out the method's own error."}, "search": ["the learned potential PET-MAD, with D3's dispersion, relaxed 32 placings, and has a work of separation of 0.40 J/m² for this one", "As₂Te₃ ends, before relaxing and in one cell of its face, in Te, AsTe at 1.3 Å, AsTe at 2.6 Å", "SrMg₂Bi₂ ends, before relaxing and in one cell of its face, in Mg, Bi at 1.0 Å, Sr at 3.0 Å"], "other_endings": [], "bonding": "shortest distance across 2.86 Å (Mg–Te, the film's atom first); contacts within 1.17 times their covalent radii and 0.7 Å of both atoms' shortest: Mg–Te 2.5 per nm² at 2.86–2.89 Å", "structure": {"cell_A": [[8.043, 0.0, 0.0], [0.0, 10.022, 0.0], [0.0, 0.0, 67.2]], "symbols": "Te As Te As Te Te As Te As Te Te As Te As Te Te As Te As Te Te As Te As Te Te As Te As Te Te As Te As Te Te As Te As Te Te As Te As Te Te As Te As Te Te As Te As Te Te As Te As Te Te As Te As Te Te As Te As Te Te As Te As Te Te As Te As Te Mg Bi Sr Bi Mg Mg Bi Sr Bi Mg Mg Bi Sr Bi Mg Mg Bi Sr Bi Mg Mg Bi Sr Bi Mg Mg Bi Sr Bi Mg Mg Bi Sr Bi Mg Mg Bi Sr Bi Mg Mg Bi Sr Bi Mg Mg Bi Sr Bi Mg Mg Bi Sr Bi Mg Mg Bi Sr Bi Mg", "substrate_atoms": 80, "positions_from_the_learned_potential_A": [[2.01, 5.13, 7.68], [8.04, 6.5, 8.88], [4.01, 1.83, 9.1], [2.0, 3.48, 10.22], [2.0, 8.78, 10.53], [4.02, 5.36, 11.25], [8.03, 0.61, 11.56], [2.0, 2.27, 12.68], [2.01, 7.55, 12.85], [0.0, 8.96, 14.06], [4.02, 4.61, 15.05], [2.01, 6.02, 16.26], [2.01, 1.3, 16.43], [4.02, 2.95, 17.54], [4.02, 8.18, 17.81], [2.01, 4.8, 18.6], [2.01, 0.01, 18.87], [4.02, 1.66, 19.98], [4.02, 6.96, 20.16], [2.01, 8.37, 21.36], [2.01, 4.02, 22.35], [0.0, 5.43, 23.56], [4.02, 0.71, 23.74], [2.01, 2.36, 24.85], [2.01, 7.59, 25.12], [4.02, 4.21, 25.9], [0.0, 9.44, 26.17], [2.01, 1.07, 27.28], [2.01, 6.37, 27.46], [0.0, 7.78, 28.66], [4.02, 3.43, 29.66], [1.99, 4.85, 30.85], [2.02, 0.17, 31.03], [4.02, 1.83, 32.18], [4.03, 7.05, 32.3], [2.02, 3.62, 33.21], [2.0, 8.8, 33.53], [4.07, 0.47, 34.7], [4.17, 5.57, 34.46], [1.98, 7.05, 35.8], [6.03, 5.13, 7.68], [4.02, 6.5, 8.88], [8.03, 1.83, 9.1], [6.02, 3.48, 10.22], [6.03, 8.78, 10.53], [8.04, 5.36, 11.25], [4.01, 0.61, 11.56], [6.03, 2.27, 12.68], [6.03, 7.55, 12.85], [4.02, 8.96, 14.06], [8.04, 4.61, 15.05], [6.03, 6.02, 16.26], [6.03, 1.3, 16.43], [8.04, 2.95, 17.54], [8.04, 8.18, 17.81], [6.03, 4.8, 18.6], [6.03, 0.01, 18.87], [8.04, 1.66, 19.98], [8.04, 6.96, 20.16], [6.03, 8.37, 21.36], [6.03, 4.02, 22.35], [4.02, 5.43, 23.56], [8.04, 0.71, 23.74], [6.03, 2.36, 24.85], [6.03, 7.59, 25.12], [8.04, 4.21, 25.9], [4.02, 9.44, 26.17], [6.03, 1.07, 27.28], [6.03, 6.37, 27.46], [4.02, 7.78, 28.66], [8.04, 3.43, 29.66], [6.06, 4.85, 30.81], [6.03, 0.13, 31.04], [0.07, 1.69, 32.16], [0.02, 7.01, 32.35], [6.02, 3.68, 33.21], [6.02, 8.9, 33.43], [0.02, 0.5, 34.62], [8.04, 5.67, 34.65], [6.02, 7.05, 35.83], [7.99, 5.68, 59.52], [1.23, 3.17, 58.96], [6.61, 3.18, 56.83], [7.92, 5.68, 54.81], [1.17, 3.17, 53.85], [7.97, 5.68, 51.86], [1.21, 3.17, 50.91], [6.58, 3.17, 48.89], [7.92, 5.68, 46.88], [1.17, 3.17, 45.92], [7.97, 5.68, 43.94], [1.21, 3.17, 42.98], [6.49, 3.11, 40.91], [7.88, 5.63, 39.13], [1.08, 3.17, 38.22], [7.99, 0.67, 59.52], [1.23, 8.18, 58.96], [6.61, 8.19, 56.83], [7.92, 0.67, 54.81], [1.17, 8.18, 53.85], [7.97, 0.67, 51.86], [1.21, 8.19, 50.91], [6.58, 8.18, 48.89], [7.92, 0.67, 46.88], [1.17, 8.18, 45.92], [7.97, 0.67, 43.94], [1.21, 8.19, 42.98], [6.56, 8.22, 40.96], [7.76, 0.66, 38.8], [1.11, 8.16, 38.25], [3.97, 8.19, 59.52], [5.26, 5.68, 58.96], [2.59, 5.68, 56.83], [3.9, 8.18, 54.81], [5.19, 5.68, 53.85], [3.95, 8.19, 51.86], [5.24, 5.68, 50.91], [2.56, 5.68, 48.89], [3.9, 8.18, 46.88], [5.19, 5.68, 45.92], [3.95, 8.19, 43.94], [5.24, 5.68, 42.98], [2.58, 5.66, 40.94], [3.87, 8.25, 39.03], [5.17, 5.71, 38.21], [3.97, 3.17, 59.52], [5.26, 0.67, 58.96], [2.59, 0.67, 56.83], [3.9, 3.17, 54.81], [5.19, 0.67, 53.85], [3.95, 3.17, 51.86], [5.24, 0.67, 50.91], [2.56, 0.67, 48.89], [3.9, 3.17, 46.88], [5.19, 0.67, 45.92], [3.95, 3.17, 43.94], [5.24, 0.67, 42.98], [2.51, 0.71, 40.86], [3.85, 3.17, 38.71], [5.03, 0.65, 37.8]], "relaxed_positions_A": [[2.01, 5.13, 7.68], [8.04, 6.5, 8.88], [4.01, 1.83, 9.1], [2.0, 3.48, 10.22], [2.0, 8.78, 10.53], [4.02, 5.36, 11.25], [8.03, 0.61, 11.56], [2.0, 2.27, 12.68], [2.01, 7.55, 12.85], [0.0, 8.96, 14.06], [4.02, 4.61, 15.05], [2.01, 6.02, 16.26], [2.01, 1.3, 16.43], [4.02, 2.95, 17.54], [4.02, 8.18, 17.81], [2.01, 4.8, 18.6], [2.01, 0.01, 18.87], [4.02, 1.66, 19.98], [4.02, 6.96, 20.16], [2.01, 8.37, 21.36], [2.01, 4.02, 22.35], [0.0, 5.43, 23.56], [4.02, 0.71, 23.74], [2.01, 2.36, 24.85], [2.01, 7.59, 25.12], [4.02, 4.21, 25.9], [0.0, 9.44, 26.17], [2.01, 1.07, 27.28], [2.01, 6.37, 27.46], [0.0, 7.78, 28.66], [4.02, 3.43, 29.66], [1.99, 4.83, 30.88], [2.02, 0.14, 31.0], [4.01, 1.8, 32.15], [4.03, 7.03, 32.31], [2.01, 3.55, 33.2], [2.0, 8.77, 33.52], [4.05, 0.45, 34.64], [4.16, 5.61, 34.5], [2.02, 7.12, 35.83], [6.03, 5.13, 7.68], [4.02, 6.5, 8.88], [8.03, 1.83, 9.1], [6.02, 3.48, 10.22], [6.03, 8.78, 10.53], [8.04, 5.36, 11.25], [4.01, 0.61, 11.56], [6.03, 2.27, 12.68], [6.03, 7.55, 12.85], [4.02, 8.96, 14.06], [8.04, 4.61, 15.05], [6.03, 6.02, 16.26], [6.03, 1.3, 16.43], [8.04, 2.95, 17.54], [8.04, 8.18, 17.81], [6.03, 4.8, 18.6], [6.03, 0.01, 18.87], [8.04, 1.66, 19.98], [8.04, 6.96, 20.16], [6.03, 8.37, 21.36], [6.03, 4.02, 22.35], [4.02, 5.43, 23.56], [8.04, 0.71, 23.74], [6.03, 2.36, 24.85], [6.03, 7.59, 25.12], [8.04, 4.21, 25.9], [4.02, 9.44, 26.17], [6.03, 1.07, 27.28], [6.03, 6.37, 27.46], [4.02, 7.78, 28.66], [8.04, 3.43, 29.66], [6.05, 4.84, 30.85], [6.04, 0.11, 31.0], [0.07, 1.66, 32.11], [0.02, 6.97, 32.39], [6.02, 3.64, 33.21], [6.02, 8.87, 33.41], [0.02, 0.45, 34.59], [8.04, 5.72, 34.71], [6.01, 7.11, 35.87], [8.02, 5.7, 59.52], [1.26, 3.19, 58.97], [6.64, 3.19, 56.84], [7.95, 5.69, 54.81], [1.2, 3.19, 53.85], [7.99, 5.7, 51.87], [1.24, 3.19, 50.91], [6.61, 3.19, 48.9], [7.95, 5.69, 46.89], [1.2, 3.19, 45.93], [7.99, 5.7, 43.94], [1.24, 3.19, 42.98], [6.53, 3.15, 40.96], [7.92, 5.66, 39.03], [1.11, 3.19, 38.18], [8.02, 0.68, 59.52], [1.26, 8.2, 58.97], [6.64, 8.2, 56.84], [7.95, 0.68, 54.81], [1.2, 8.2, 53.85], [7.99, 0.68, 51.87], [1.24, 8.2, 50.91], [6.61, 8.2, 48.9], [7.95, 0.68, 46.89], [1.2, 8.2, 45.93], [7.99, 0.68, 43.94], [1.24, 8.2, 42.98], [6.57, 8.23, 41.01], [7.83, 0.69, 38.78], [1.12, 8.22, 38.32], [4.0, 8.2, 59.52], [5.28, 5.69, 58.97], [2.62, 5.7, 56.84], [3.93, 8.2, 54.81], [5.22, 5.69, 53.85], [3.97, 8.2, 51.87], [5.26, 5.7, 50.91], [2.58, 5.69, 48.9], [3.93, 8.2, 46.89], [5.22, 5.69, 45.93], [3.97, 8.2, 43.94], [5.26, 5.7, 42.98], [2.57, 5.68, 40.99], [3.9, 8.25, 38.97], [5.18, 5.7, 38.25], [4.0, 3.19, 59.52], [5.28, 0.68, 58.97], [2.62, 0.69, 56.84], [3.93, 3.19, 54.81], [5.22, 0.68, 53.85], [3.97, 3.19, 51.87], [5.26, 0.68, 50.91], [2.58, 0.68, 48.9], [3.93, 3.19, 46.89], [5.22, 0.68, 45.93], [3.97, 3.19, 43.94], [5.26, 0.68, 42.98], [2.53, 0.72, 40.93], [3.88, 3.19, 38.71], [5.09, 0.67, 37.92]], "largest_force_eV_per_A": 0.016}, "notes_on_the_results": {"warnings": ["The comparison with measurements had no search of the whole zone, and took every spin–orbit shift from r²SCAN, so it doesn't test how the edges of As₂Te₃ and SrMg₂Bi₂ are found here."], "why_null": "Values of valence_offset_eV, conduction_offset_eV, interface_dipole_eV and alignment that aren't known to be sound are left out."}, "run_times": ["structure search with the learned potential PET-MAD and D3 (140 atoms): 176 s on 16 vCPUs (AMD EPYC).", "r²SCAN+rVV10 potentials and edges of a bulk crystal in our DFT code, 2 runs (5 to 10 atoms): 5 to 6 s each on 16 vCPUs (AMD EPYC).", "HSE06 band edges of a bulk crystal in our DFT code, 2 runs (5 to 10 atoms): 10 to 19 s each on 16 vCPUs (AMD EPYC).", "r²SCAN+rVV10 relaxation of a slab in our DFT code, 3 runs (60 to 140 atoms): 86 to 757 s each on 16 vCPUs (AMD EPYC, Intel Xeon).", "r²SCAN+rVV10 single point of a slab in our DFT code, 3 runs (60 to 140 atoms): 46 to 548 s each on 16 vCPUs (AMD EPYC, Intel Xeon).", "HSE06 band edges of As₂Te₃, at listed points and over the zone, in our DFT code (10 atoms): 22 s on 16 vCPUs (AMD EPYC).", "HSE06 band edges of As₂Te₃ over the zone, without and with spin–orbit coupling, each started from r²SCAN, in our DFT code (10 atoms): 510 s on 16 vCPUs (Intel Xeon).", "HSE06 band edges of SrMg₂Bi₂, at listed points and over the zone, in our DFT code (5 atoms): 22 s on 16 vCPUs (Intel Xeon).", "HSE06 band edges of SrMg₂Bi₂ over the zone, without and with spin–orbit coupling, each started from r²SCAN, in our DFT code (5 atoms): 219 s on 16 vCPUs (Intel Xeon)."]}